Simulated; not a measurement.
{"title": "Ordered monolayers of R–C≡CH (R = dodecyl) on bare TiN(100)", "method": "Plane-wave PAW DFT in VASP 6.6.1, at 0 K with no vibrations. rev-vdW-DF2 relaxed the structures, and r²SCAN+rVV10, optB88-vdW and BEEF-vdW are single points on those. The three vdW-DFs use VASP's recommended PAW datasets at 500 eV, and r²SCAN+rVV10 harder ones at 600 eV. The single points have real-space projectors, a dipole correction and on a metal a finer mesh of k-points than the relaxations. Smearing is Gaussian, of 0.15 eV on a metal and otherwise 0.03, and energies are extrapolated to none. At each density, rigid molecules with extended chains were packed from random starts, the learned potential PET-MAD-S with D3 relaxed and varied the best of those, and DFT relaxed the lowest few. The free molecule is the lowest of up to four conformers, with its chain extended.", "known_errors": "This kind of calculation missed our marks against measured monolayers, each of which was compared at its measured density, or else at the one with the lowest energy per molecule. For 33 layers the change of work function was off by 0.5 to 0.6 eV (69 to 87%, by the functional), mostly too negative, which is about as poor as guessing one value. Only 8 of those were measured from a clean face, and there rev-vdW-DF2 was off by 0.4 eV (56%). The tilts of 22 were off by 23° (109%), mostly too large. The thicknesses of 13 were off by 18%, and the densities of 18 by 19%, both mostly too small. The energies are unchecked. A second, harder search of 55 random layers found a packing over 0.1 eV lower for 3 of them, by up to 0.3 eV (16%). It moved their changes of work function, which depend strongly on the packing, by about 0.14 eV (12%) on average, and by up to 1.6 eV. Finer k-points moved 16 layers' energies by at most 0.02 eV (0.3% on average). The layer is a perfect crystal with at most three molecules in its cell, on a flat face. So small a cell can space the heads unevenly, which overstates a layer's crowding. A real layer has disordered chains, domains and pinholes, and may rebuild the face, as thiolates do on Cu, Ag and Au by binding adatoms. The search started from the stated form of the head, with acidic protons free to move, so another form may be lower. No barrier to forming the layer, or to its falling apart, was calculated. The energies leave out the entropy that a gas loses on binding, and any solvent, so they don't by themselves say which density forms. ", "face": {"name": "bare TiN(100)", "made": "The slab was cut from the bulk crystal, with 4 atomic layers. The lowest 2 are held at the bulk's places. It keeps the lattice constants of r²SCAN+rVV10, and was relaxed again in each layer's own cell."}, "molecule": {"formula": "C₁₄H₂₆", "smiles": "C#CCCCCCCCCCCCC", "R": "dodecyl"}, "equation": "R–C≡CH → RCC* + ½ H₂", "notation": "* marks what is on the face, and a negative energy is downhill from the clean face and the gas. A tilt is from the face's normal, and the thickness runs from the clean face's highest atom to each molecule's highest, both other than H, and is averaged over the cell's molecules. The change of work function is that of the vacuum level over the face, against that under the slab.", "layers": [{"molecules_per_nm²": 4.48, "area_per_molecule_Å²": 22.3, "molecules_in_the_cell": 2, "k_points": "4×10", "energy_of_the_equation_per_molecule_eV": {"rev-vdW-DF2": -1.26, "r²SCAN+rVV10": -1.45, "optB88-vdW": -1.78, "BEEF-vdW": -1.09}, "energy_per_area_in_rev-vdW-DF2_eV_per_nm²": -5.7, "change_of_work_function_eV": {"rev-vdW-DF2": 0.65, "r²SCAN+rVV10": 0.82, "optB88-vdW": 0.7, "BEEF-vdW": 0.8}, "work_function_of_the_clean_slab_eV": {"rev-vdW-DF2": 3.19, "r²SCAN+rVV10": 2.78, "optB88-vdW": 3.19, "BEEF-vdW": 3.14}, "tilt_of_each_tail_degrees": [37, 37], "thickness_Å": 15.4, "gauche_bonds_within_the_cell's_tails": 0, "each_molecule's_bonds_to_the_face_Å": ["C–Ti 2.07", "C–Ti 2.07"], "packings_relaxed_with_the_potential": 80, "DFT's_other_packings_above_it_eV_per_molecule": [0.03, 0.04]}, {"molecules_per_nm²": 3.74, "area_per_molecule_Å²": 26.8, "molecules_in_the_cell": 1, "k_points": "7×10", "energy_of_the_equation_per_molecule_eV": {"rev-vdW-DF2": -1.24, "r²SCAN+rVV10": -1.44, "optB88-vdW": -1.75, "BEEF-vdW": -1.08}, "energy_per_area_in_rev-vdW-DF2_eV_per_nm²": -4.6, "change_of_work_function_eV": {"rev-vdW-DF2": 0.68, "r²SCAN+rVV10": 0.85, "optB88-vdW": 0.73, "BEEF-vdW": 0.83}, "work_function_of_the_clean_slab_eV": {"rev-vdW-DF2": 3.2, "r²SCAN+rVV10": 2.8, "optB88-vdW": 3.2, "BEEF-vdW": 3.15}, "tilt_of_each_tail_degrees": [49], "thickness_Å": 13.2, "gauche_bonds_within_the_cell's_tails": 0, "each_molecule's_bonds_to_the_face_Å": ["C–Ti 2.07"], "packings_relaxed_with_the_potential": 57, "DFT's_other_packings_above_it_eV_per_molecule": [0.0, 0.05]}, {"molecules_per_nm²": 3.2, "area_per_molecule_Å²": 31.2, "molecules_in_the_cell": 2, "k_points": "5×6", "energy_of_the_equation_per_molecule_eV": {"rev-vdW-DF2": -1.3, "r²SCAN+rVV10": -1.51, "optB88-vdW": -1.79, "BEEF-vdW": -0.9}, "energy_per_area_in_rev-vdW-DF2_eV_per_nm²": -4.2, "change_of_work_function_eV": {"rev-vdW-DF2": 0.72, "r²SCAN+rVV10": 0.87, "optB88-vdW": 0.76, "BEEF-vdW": 0.82}, "work_function_of_the_clean_slab_eV": {"rev-vdW-DF2": 3.18, "r²SCAN+rVV10": 2.79, "optB88-vdW": 3.19, "BEEF-vdW": 3.14}, "tilt_of_each_tail_degrees": [57, 57], "thickness_Å": 10.8, "gauche_bonds_within_the_cell's_tails": 0, "each_molecule's_bonds_to_the_face_Å": ["C–Ti 2.21, C–Ti 2.54, C–Ti 2.56", "C–Ti 2.18, C–Ti 2.62, C–Ti 2.66"], "packings_relaxed_with_the_potential": 80, "DFT's_other_packings_above_it_eV_per_molecule": [0.07, 0.12]}], "between_the_densities": {"molecules_per_nm²_with_the_lowest_energy_per_molecule": {"rev-vdW-DF2": 3.2, "r²SCAN+rVV10": 3.2, "optB88-vdW": 3.2, "BEEF-vdW": 4.48}, "one_density_is_within_0.05_eV_of_the_lowest_in_every_method": false, "energy_of_each_added_molecule_eV": {"from 3.20 to 3.74 per nm²": {"rev-vdW-DF2": -0.9, "r²SCAN+rVV10": -1.0, "optB88-vdW": -1.5, "BEEF-vdW": -2.2}, "from 3.74 to 4.48 per nm²": {"rev-vdW-DF2": -1.4, "r²SCAN+rVV10": -1.5, "optB88-vdW": -1.9, "BEEF-vdW": -1.1}}, "note": "An added molecule's energy is a small difference between two layers, which magnifies their errors several times."}, "structure_of_one_layer": {"molecules_per_nm²": 4.48, "cell_Å": [[-0.0, 10.77, 0.0], [-4.142, -0.828, 0.0], [0.0, 0.0, 42.0]], "atoms_Å": ["Ti -0.41 2.07 1.00 held", "N -2.49 1.66 1.00 held", "Ti -2.49 1.66 3.11 held", "N -0.41 2.07 3.11 held", "Ti -0.42 2.07 5.24", "N -2.49 1.66 5.26", "Ti -2.49 1.66 7.27", "N -2.89 3.73 7.32", "Ti -2.90 3.73 1.00 held", "N -0.83 4.14 1.00 held", "Ti -0.83 4.14 3.11 held", "N -2.90 3.73 3.11 held", "Ti -2.90 3.72 5.23", "N -0.83 4.14 5.25", "Ti -0.84 4.15 7.50", "N -1.25 6.23 7.34", "Ti -3.73 7.87 1.00 held", "N -1.66 8.28 1.00 held", "Ti -1.66 8.28 3.11 held", "N -3.73 7.87 3.11 held", "Ti -3.74 7.90 5.23", "N -1.66 8.28 5.25", "Ti -1.67 8.30 7.25", "N -2.06 -0.41 7.32", "Ti -2.07 -0.41 1.00 held", "N 0.00 0.00 1.00 held", "Ti 0.00 0.00 3.11 held", "N -2.07 -0.41 3.11 held", "Ti -2.07 -0.41 5.23", "N 0.00 0.01 5.25", "Ti -0.01 -0.01 7.49", "N -0.42 2.07 7.35", "Ti -1.24 6.21 1.00 held", "N -3.31 5.80 1.00 held", "Ti -3.31 5.80 3.11 held", "N -1.24 6.21 3.11 held", "Ti -1.24 6.18 5.23", "N -3.32 5.80 5.25", "Ti -3.32 5.79 7.25", "N -3.73 7.85 7.34", "C -3.87 -0.92 9.53", "C -3.30 -0.97 10.63", "C -2.62 -0.95 11.91", "C -2.46 0.47 12.48", "C -1.86 0.47 13.88", "C -1.76 1.86 14.50", "C -1.17 1.85 15.91", "C -1.09 3.24 16.54", "C -0.51 3.24 17.95", "C -0.45 4.62 18.59", "C 0.12 4.61 20.01", "C 0.18 5.99 20.66", "C 0.74 5.97 22.08", "C 0.80 7.36 22.72", "H -3.17 -1.58 12.64", "H -1.62 -1.41 11.80", "H -1.84 1.06 11.78", "H -3.46 0.96 12.50", "H -2.47 -0.18 14.54", "H -0.85 0.00 13.85", "H -1.14 2.51 13.85", "H -2.76 2.32 14.53", "H -1.78 1.19 16.56", "H -0.15 1.40 15.89", "H -0.48 3.90 15.90", "H -2.10 3.69 16.56", "H 0.51 2.80 17.93", "H -1.12 2.57 18.59", "H -1.46 5.07 18.61", "H 0.17 5.29 17.96", "H 1.14 4.17 19.99", "H -0.49 3.93 20.64", "H 0.79 6.67 20.03", "H -0.84 6.43 20.67", "H 1.75 5.53 22.06", "H 0.12 5.30 22.71", "H 1.42 8.05 22.12", "H -0.21 7.80 22.80", "H 1.23 7.33 23.73", "C -0.68 4.31 9.56", "C -0.27 4.53 10.70", "C 0.25 4.76 12.04", "C 0.34 6.23 12.49", "C 0.80 6.32 13.94", "C 0.95 7.74 14.49", "C 1.33 7.75 15.97", "C 1.55 9.15 16.55", "C 1.89 9.14 18.04", "C 2.13 10.53 18.63", "C 2.44 10.50 20.13", "C 2.69 11.88 20.73", "C 3.01 11.85 22.22", "C 3.25 13.24 22.81", "H -0.38 4.21 12.78", "H 1.26 4.31 12.10", "H 1.04 6.76 11.82", "H -0.64 6.72 12.36", "H 0.07 5.77 14.58", "H 1.76 5.78 14.06", "H 1.73 8.27 13.91", "H 0.01 8.30 14.34", "H 0.54 7.23 16.55", "H 2.26 7.16 16.12", "H 2.36 9.66 15.99", "H 0.64 9.76 16.38", "H 2.78 8.51 18.21", "H 1.06 8.64 18.60", "H 1.23 11.16 18.46", "H 2.96 11.02 18.09", "H 3.33 9.86 20.30", "H 1.61 10.01 20.67", "H 3.52 12.37 20.19", "H 1.80 12.52 20.56", "H 3.90 11.22 22.39", "H 2.18 11.35 22.76", "H 4.08 13.75 22.30", "H 2.35 13.88 22.69", "H 3.48 13.20 23.89"]}, "run_times": ["rev-vdW-DF2 relaxation of a molecule in VASP, with the learned potential PET-MAD-S choosing the steps (40 atoms): 304 s on 32 vCPUs (Intel Xeon).", "single points of a molecule in VASP, in rev-vdW-DF2, optB88-vdW, BEEF-vdW (40 atoms): 408 s on 32 vCPUs (AMD EPYC).", "single points of a molecule in VASP, in r²SCAN+rVV10 (40 atoms): 608 s on 32 vCPUs (AMD EPYC).", "rev-vdW-DF2 relaxation of a molecule in VASP, with the learned potential PET-MAD-S choosing the steps (2 atoms): 160 s on 8 vCPUs (AMD EPYC).", "single points of a molecule in VASP, in rev-vdW-DF2, optB88-vdW, BEEF-vdW (2 atoms): 206 s on 8 vCPUs (AMD EPYC).", "single points of a molecule in VASP, in r²SCAN+rVV10 (2 atoms): 183 s on 8 vCPUs (AMD EPYC).", "search over packings with the learned potential PET-MAD-S and D3, 2 runs (118 to 134 atoms): 379 to 694 s each on 32 vCPUs (AMD EPYC, Intel Xeon).", "rev-vdW-DF2 relaxation in VASP, with the learned potential PET-MAD-S choosing the steps, 11 runs (56 to 134 atoms): 1,291 to 12,735 s each on 32 vCPUs (AMD EPYC, Intel Xeon).", "rev-vdW-DF2 relaxation in VASP, with the learned potential PET-MAD-S choosing the steps, 5 runs (24 to 40 atoms): 1,308 to 7,498 s each on 16 vCPUs (AMD EPYC, Intel Xeon).", "single points in VASP, in rev-vdW-DF2, optB88-vdW, BEEF-vdW, 5 runs (56 to 134 atoms): 2,031 to 7,769 s each on 32 vCPUs (AMD EPYC, Intel Xeon).", "single points in VASP, in rev-vdW-DF2, optB88-vdW, BEEF-vdW, 3 runs (24 to 40 atoms): 1,987 to 7,409 s each on 16 vCPUs (AMD EPYC).", "single points in VASP, in r²SCAN+rVV10, 6 runs (24 to 134 atoms): 3,061 to 15,491 s each on 32 vCPUs (AMD EPYC).", "single points in VASP, in rev-vdW-DF2, with spin, 3 runs (63 to 134 atoms): 894 to 2,392 s each on 32 vCPUs (AMD EPYC, Intel Xeon).", "search over packings with the learned potential PET-MAD-S and D3 (63 atoms): 356 s on 16 vCPUs (AMD EPYC)."]}